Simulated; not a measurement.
{"series": "Thermal ALD on Mo(111) with CH3OH", "what_changes": "the metal's precursor", "about": "These values are gathered from the members' own records, and the series may have further members that aren't given here. A pair of members is compared in the methods that have both. The methods disagree on it if two put it in opposite orders, each by more than any stated margin, and it's otherwise too close to tell if one is within that margin. Signs are counted likewise. A percentage is null where the mean size is within the margin. Agreement between methods doesn't show that they're right.", "quantities": [{"quantity": "the lowest temperature at which the film grows, limited or not, in K", "methods_and_checks": ["Our own mean-field simulations of thermal ALD on one face of the film, every 25 °C from 50 to 650 °C, with rate constants from plane-wave DFT: rev-vdW-DF2's structures and vibrations, and each functional's single points. Doses are 10 Pa of the precursor for 2 s and 100 Pa of each co-reactant for 10 s. optB88-vdW is close kin to rev-vdW-DF2, and RPBE has no dispersion, which can give a molecule a false barrier to landing. The model has only the film's own surface and buries free carbon only where a quantity says so, so it can miss the decomposition that ends a real window. It assumes that by-products never return, so that an uphill cycle can run, that a dose of Si or B limits itself, and that just one layer of a compound film can react in a cycle, and mixes freely. It also assumes that H and a co-reactant's own species don't crowd the precursor's, though in DFT's layers they do. Many windows rest on that, so a note gives rev-vdW-DF2's value with shared crowding where it differs. Each cycle has its own list of steps, whose choice can change a carbon-bearing precursor's growth hundreds of times, and decide whether there is any. A full layer can jam, since a step's products need their whole size in it, which can give a false lack of growth. Growth can be very sensitive to those sizes: making one residue 7% smaller cut one cycle's a hundredfold, and giving fragments that differ only in H their own sizes, in place of one, moved some onsets by over 200 K, in several functionals alike. Growth counts as the film's where it's near its composition, the precursor doesn't go on depositing with its residues, and no one foreign solid stays favoured, with over one atom a nm² of its foreign elements on the face, through all the doses (in unlimited growth, the precursor's) of the last cycle, or of most of the last ones where they swing. One usually is after some dose, so a real film may be impure. Growth doesn't count as self-limited where a longer dose of the precursor, or of a co-reactant with Al or Zn, was found to raise the deposit steeply, to several layers. All four functionals put every checked deposition from a halide, a carbonyl or RuO4 too far uphill, by about half of its enthalpy's mean size, so a lack of growth, or etching, may be false even where they agree. This model missed our pass mark against published processes (70% of each outcome right, and temperatures within 50 K, better than guessing their median and 75% in order). So did an earlier version, whose cases guided its changes. It ran at its own doses, on flat faces, and is fitted to no case, but wasn't built blind to any. Growth counted, self-limited or not, at any temperature that the paper tried, unless one foreign solid stayed favoured. The figures are rev-vdW-DF2's. Its new cases are too few for a pass. Of 6 processes that grew the metal, it grew it in 3, but all of those are just old cases with one more dose. In 6 that grew an oxide or a nitride, it grew no metal, but nothing else either. For 7 precursors, its temperatures of decomposition were a mean 219 K from the published ones (42% of the absolute temperature; +162 K with its sign), or 120 K (23%; +40 K) if their carbon can become graphite, against 85 K for guessing their median. Many of the published ones are only upper bounds, and one is disputed. On the old cases, which are no test of the changes, it grew the metal in 19 of the 24 that did (RPBE in 4, and rev-vdW-DF2 in 2 if every adsorbate crowds every other), and wrongly in 3 of the 11 that didn't. It was off by 78 K (16%; +58 K) in 18 lowest reported temperatures of growth, against 47 K for guessing, and by 267 K (50%; +255 K) in 8 of decomposition, or 126 K (24%; +37 K) with graphite, against 86 K. Temperatures outside 50 to 650 °C count as those ends, and without graphite 9 of the 15 precursors didn't decompose below 650 °C. Most of the processes that grew the metal burn the ligands of Ru, Rh or Ir, and none confirms the model's growth from a chloride, or of a silicide or an aluminide. The model also missed our pass mark on published processes for Co, Cu, Ni, Pt, W and four nitrides, with no silicide or aluminide among them. They were listed beforehand, but the model was then changed after runs on closely related cycles, and a few weren't calculated. In rev-vdW-DF2 it grew the metal in 13 of 15 that did (7 if every adsorbate crowds every other, and 4 in RPBE), though two of those were only a Cu precursor's own decomposition. The count stayed at 13 until more of nitrogen's steps were added, which made it 14, but that came after these results had been seen, so the gain is no test. It grew the metal in just 2 of 12 more that had been set aside as poorer tests. It grew a conducting nitride in 2 of 10 that did, and only from 450 °C. Of 28 that gave an oxide, another nitride or nothing, it wrongly grew the conductor in 11 (4 with that crowding), and nothing in 14. With O₂ or O₃ as the only co-reactant, all 12 processes of Co, Cu, Ni and W really gave oxides, but it gave the metal in 7. It was off by a mean 122 K (23% of the absolute temperature; +89 K with its sign) in 11 lowest reported temperatures of growth, most of all on the nitrides, against 79 K for guessing their median. In 11 temperatures of decomposition, many only bounds and none on Cu or Ni, it was off by 264 K (51%; +264 K), or 135 K (26%; +84 K) with graphite, against 66 K. Those figures count as 650 °C the 2 that didn't grow below that, and the 7 that didn't decompose (1 with graphite)."], "members": [{"member": "Mo((CH3)3CN)2(N(CH3)2)2", "note": "None up to 923 K in rev-vdW-DF2, r²SCAN+rVV10, optB88-vdW and RPBE. The precursor's carbon has no sink in the model's main runs, so any that stays shuts the face, and limits the growth by assumption. A lack of deposition by the precursor alone, or a window's upper end, is therefore no sign that it's stable. In the other limit, if its carbon can also become graphite with no barrier, which may be too easy, the precursor alone first goes on depositing at 225 °C in rev-vdW-DF2. Only bare C atoms and chains become graphite, so any other fragments can jam the face, and delay that by over 100 K."}, {"member": "Mo(C6H6)2", "note": "None up to 923 K in rev-vdW-DF2, r²SCAN+rVV10, optB88-vdW and RPBE. The precursor's carbon has no sink in the model's main runs, so any that stays shuts the face, and limits the growth by assumption. A lack of deposition by the precursor alone, or a window's upper end, is therefore no sign that it's stable. In the other limit, if its carbon can also become graphite with no barrier, which may be too easy, the precursor alone first goes on depositing at 250 °C in rev-vdW-DF2. Only bare C atoms and chains become graphite, so any other fragments can jam the face, and delay that by over 100 K."}, {"member": "Mo(CH2CHCH2)Cp(CO)2", "note": "None up to 923 K in rev-vdW-DF2, r²SCAN+rVV10, optB88-vdW and RPBE. As the precursor lands, a ligand already lets go of much of its hold on the metal, so its binding includes that, and its first barriers aren't those of the whole molecule. Whether a search finds such a form is partly chance, and can make similar precursors' binding differ by over 2 eV. The precursor's carbon has no sink in the model's main runs, so any that stays shuts the face, and limits the growth by assumption. A lack of deposition by the precursor alone, or a window's upper end, is therefore no sign that it's stable. In the other limit, if its carbon can also become graphite with no barrier, which may be too easy, the precursor alone first goes on depositing at 150 °C in rev-vdW-DF2. Only bare C atoms and chains become graphite, so any other fragments can jam the face, and delay that by over 100 K."}, {"member": "Mo(CO)6", "note": "None up to 923 K in rev-vdW-DF2, r²SCAN+rVV10, optB88-vdW and RPBE. The cycles already deposit from 573 K in RPBE (solid Mo2C), and only the favouring of that solid keeps this from counting. How much of it would form wasn't calculated. The precursor's carbon has no sink in the model's main runs, so any that stays shuts the face, and limits the growth by assumption. A lack of deposition by the precursor alone, or a window's upper end, is therefore no sign that it's stable. In the other limit, if its carbon can also become graphite with no barrier, which may be too easy, the precursor alone first goes on depositing at 100 °C in rev-vdW-DF2. Only bare C atoms and chains become graphite, so any other fragments can jam the face, and delay that by over 100 K. In r²SCAN+rVV10 the equations couldn't be integrated at some temperatures up to 400 °C, which count as giving no growth."}, {"member": "Mo(N(CH3)2)4", "note": "None up to 923 K in rev-vdW-DF2, r²SCAN+rVV10, optB88-vdW and RPBE. The precursor's carbon has no sink in the model's main runs, so any that stays shuts the face, and limits the growth by assumption. A lack of deposition by the precursor alone, or a window's upper end, is therefore no sign that it's stable. In the other limit, if its carbon can also become graphite with no barrier, which may be too easy, the precursor alone first goes on depositing at 225 °C in rev-vdW-DF2. Only bare C atoms and chains become graphite, so any other fragments can jam the face, and delay that by over 100 K."}, {"member": "Mo(PhEt)2", "note": "None up to 923 K in rev-vdW-DF2, r²SCAN+rVV10, optB88-vdW and RPBE. As the precursor lands, a ligand already lets go of much of its hold on the metal, so its binding includes that, and its first barriers aren't those of the whole molecule. Whether a search finds such a form is partly chance, and can make similar precursors' binding differ by over 2 eV. The precursor's carbon has no sink in the model's main runs, so any that stays shuts the face, and limits the growth by assumption. A lack of deposition by the precursor alone, or a window's upper end, is therefore no sign that it's stable. In the other limit, if its carbon can also become graphite with no barrier, which may be too easy, the precursor alone first goes on depositing at 50 °C in rev-vdW-DF2. Only bare C atoms and chains become graphite, so any other fragments can jam the face, and delay that by over 100 K."}, {"member": "MoCl4", "note": "None up to 923 K in rev-vdW-DF2, r²SCAN+rVV10, optB88-vdW and RPBE. Up to 400 °C the film is etched as MoCl3 in only some functionals (325 to 400 °C in RPBE), so that may be their error. At 325 °C that gas's vapour pressure is about 1e-6 Pa in rev-vdW-DF2, 1e-6 Pa in r²SCAN+rVV10, 1e-7 Pa in optB88-vdW and 1e7 Pa in RPBE."}, {"member": "MoCl5", "note": "None up to 923 K in rev-vdW-DF2, r²SCAN+rVV10, optB88-vdW and RPBE. Near or below the simulated amounts of Cl*, DFT's layers rebuild the face or react, so their saturation is unsure, and a real face may go on reacting."}, {"member": "MoCp(CO)2(NO)", "note": "None up to 923 K in rev-vdW-DF2, r²SCAN+rVV10, optB88-vdW and RPBE. As the precursor lands, a ligand already lets go of much of its hold on the metal, so its binding includes that, and its first barriers aren't those of the whole molecule. Whether a search finds such a form is partly chance, and can make similar precursors' binding differ by over 2 eV. The precursor's carbon has no sink in the model's main runs, so any that stays shuts the face, and limits the growth by assumption. A lack of deposition by the precursor alone, or a window's upper end, is therefore no sign that it's stable. In the other limit, if its carbon can also become graphite with no barrier, which may be too easy, the precursor alone first goes on depositing at 300 °C in rev-vdW-DF2. Only bare C atoms and chains become graphite, so any other fragments can jam the face, and delay that by over 100 K."}, {"member": "MoF6", "note": "None up to 923 K in rev-vdW-DF2, r²SCAN+rVV10, optB88-vdW and RPBE. At 250 °C in r²SCAN+rVV10; 250 °C in optB88-vdW the cycles don't settle, but swing, and their mean is given. Such swings need the model's uniform layer, and may not be real. Near or below the simulated amounts of F*, DFT's layers rebuild the face or react, so their saturation is unsure, and a real face may go on reacting."}, {"member": "MoH2Cp2", "note": "None up to 923 K in rev-vdW-DF2, r²SCAN+rVV10, optB88-vdW and RPBE. As the precursor lands, a ligand already lets go of much of its hold on the metal, so its binding includes that, and its first barriers aren't those of the whole molecule. Whether a search finds such a form is partly chance, and can make similar precursors' binding differ by over 2 eV. The precursor's carbon has no sink in the model's main runs, so any that stays shuts the face, and limits the growth by assumption. A lack of deposition by the precursor alone, or a window's upper end, is therefore no sign that it's stable. In the other limit, if its carbon can also become graphite with no barrier, which may be too easy, the precursor alone first goes on depositing at 125 °C in rev-vdW-DF2. Only bare C atoms and chains become graphite, so any other fragments can jam the face, and delay that by over 100 K."}, {"member": "MoO2(acac)2", "note": "None up to 923 K in rev-vdW-DF2, r²SCAN+rVV10, optB88-vdW and RPBE. How much of it would form wasn't calculated. As the precursor lands, a ligand already lets go of much of its hold on the metal, so its binding includes that, and its first barriers aren't those of the whole molecule. Whether a search finds such a form is partly chance, and can make similar precursors' binding differ by over 2 eV. The precursor's carbon has no sink in the model's main runs, so any that stays shuts the face, and limits the growth by assumption. A lack of deposition by the precursor alone, or a window's upper end, is therefore no sign that it's stable. In the other limit, if its carbon can also become graphite with no barrier, which may be too easy, the precursor alone first goes on depositing at 475 °C in rev-vdW-DF2. Only bare C atoms and chains become graphite, so any other fragments can jam the face, and delay that by over 100 K."}, {"member": "MoO2Br2", "note": "None up to 923 K in RPBE. The cycles already deposit from 523 K in rev-vdW-DF2 (solid MoO2), 573 K in r²SCAN+rVV10 (solid MoO2) and 498 K in optB88-vdW (solid MoO2), and only the favouring of that solid keeps this from counting. How much of it would form wasn't calculated. At 325 °C rev-vdW-DF2 favours solid MoO2 after MoO2Br2, by 0.29 eV an atom; and MoC after CH3OH, by 0.21 eV an atom. The model keeps such atoms on top, for another dose to remove, so a real film may be less pure, or that solid. MoO2Br leaves as fast as its vapour pressure in the model allows at 525 to 550 °C in r²SCAN+rVV10; 500 to 525 °C in optB88-vdW. That rate is an upper bound, and the pressure can be several powers of ten off, so any etching, onset or end of growth there is unsure. In rev-vdW-DF2 at 325 to 650 °C the cycles leave over 1.5 units of adsorbed oxide on each nm². Its crowding is from DFT's layers, which from 5 or 6 units a nm² are two storeys of linked oxide, so a real face may go on oxidising. Those curves are unsure among O*, and any oxyhalides keep their footprints. ", "rev-vdW-DF2": 548.0, "r²SCAN+rVV10": 598.0, "optB88-vdW": 548.0}, {"member": "MoO2Cl2", "note": "None up to 923 K in RPBE. With shared crowding, 573 K. The cycles already deposit from 498 K in r²SCAN+rVV10 (solid MoO2) and 523 K in optB88-vdW (solid MoC), and only the favouring of that solid keeps this from counting. How much of it would form wasn't calculated. At 350 °C rev-vdW-DF2 favours solid MoO2 after MoO2Cl2, by 0.24 eV an atom. The model keeps such atoms on top, for another dose to remove, so a real film may be less pure, or that solid. MoO2Cl leaves as fast as its vapour pressure in the model allows at 500 °C in r²SCAN+rVV10. That rate is an upper bound, and the pressure can be several powers of ten off, so any etching, onset or end of growth there is unsure. At 225 °C in optB88-vdW the cycles don't settle, but swing, and their mean is given. Such swings need the model's uniform layer, and may not be real. In rev-vdW-DF2 at 400 to 650 °C the cycles leave over 1.5 units of adsorbed oxide on each nm². Its crowding is from DFT's layers, which from 5 or 6 units a nm² are two storeys of linked oxide, so a real face may go on oxidising. Those curves are unsure among O*, and any oxyhalides keep their footprints. ", "rev-vdW-DF2": 523.0, "r²SCAN+rVV10": 573.0, "optB88-vdW": 548.0}, {"member": "MoO2I2", "note": "None up to 923 K in rev-vdW-DF2, r²SCAN+rVV10, optB88-vdW and RPBE. MoO2I or MoO3 leaves as fast as its vapour pressure in the model allows at 550 and 625 to 650 °C in rev-vdW-DF2; 550 to 650 °C in optB88-vdW. That rate is an upper bound, and the pressure can be several powers of ten off, so any etching, onset or end of growth there is unsure. In rev-vdW-DF2 MoO2I2's dose is over 10,000 times its vapour pressure at 50 to 75 °C, so it would probably just condense there. The model doesn't let it, so any growth there may be false. In rev-vdW-DF2 at 325 to 650 °C the cycles leave over 1.5 units of adsorbed oxide on each nm². Its crowding is from DFT's layers, which from 5 or 6 units a nm² are two storeys of linked oxide, so a real face may go on oxidising. Those curves are unsure among O*, and any oxyhalides keep their footprints. "}, {"member": "MoOCl4", "note": "None up to 923 K in rev-vdW-DF2, r²SCAN+rVV10, optB88-vdW and RPBE. Near or below the simulated amounts of Cl*, DFT's layers rebuild the face or react, so their saturation is unsure, and a real face may go on reacting."}], "agreement": {"margin": 25.0, "all methods": {"on_each_member's_sign": {"agree": 2, "disagree": 0}, "on_each_pair's_order": {"agree": 0, "disagree": 0, "too_close_to_tell": 1}}, "r²SCAN+rVV10 against rev-vdW-DF2": {"on_each_member's_sign": {"agree": 2, "disagree": 0}, "on_each_pair's_order": {"agree": 0, "disagree": 0, "too_close_to_tell": 1}, "mean_absolute_difference_as_percent_of_the_mean_size": 9.3, "mean_absolute_difference_in_changes_between_members_as_percent_of_their_mean_size": null}, "optB88-vdW against rev-vdW-DF2": {"on_each_member's_sign": {"agree": 2, "disagree": 0}, "on_each_pair's_order": {"agree": 0, "disagree": 0, "too_close_to_tell": 1}, "mean_difference": 12.5, "mean_absolute_difference_as_percent_of_the_mean_size": 2.3, "mean_absolute_difference_in_changes_between_members_as_percent_of_their_mean_size": null}}}, {"quantity": "the lowest temperature at which the precursor by itself goes on depositing its metal, or a carbide, nitride, oxide or phosphide of it, in K", "methods_and_checks": ["Our own mean-field simulations of thermal ALD on one face of the film, every 25 °C from 50 to 650 °C, with rate constants from plane-wave DFT: rev-vdW-DF2's structures and vibrations, and each functional's single points. Doses are 10 Pa of the precursor for 2 s and 100 Pa of each co-reactant for 10 s. optB88-vdW is close kin to rev-vdW-DF2, and RPBE has no dispersion, which can give a molecule a false barrier to landing. The model has only the film's own surface and buries free carbon only where a quantity says so, so it can miss the decomposition that ends a real window. It assumes that by-products never return, so that an uphill cycle can run, that a dose of Si or B limits itself, and that just one layer of a compound film can react in a cycle, and mixes freely. It also assumes that H and a co-reactant's own species don't crowd the precursor's, though in DFT's layers they do. Many windows rest on that, so a note gives rev-vdW-DF2's value with shared crowding where it differs. Each cycle has its own list of steps, whose choice can change a carbon-bearing precursor's growth hundreds of times, and decide whether there is any. A full layer can jam, since a step's products need their whole size in it, which can give a false lack of growth. Growth can be very sensitive to those sizes: making one residue 7% smaller cut one cycle's a hundredfold, and giving fragments that differ only in H their own sizes, in place of one, moved some onsets by over 200 K, in several functionals alike. Growth counts as the film's where it's near its composition, the precursor doesn't go on depositing with its residues, and no one foreign solid stays favoured, with over one atom a nm² of its foreign elements on the face, through all the doses (in unlimited growth, the precursor's) of the last cycle, or of most of the last ones where they swing. One usually is after some dose, so a real film may be impure. Growth doesn't count as self-limited where a longer dose of the precursor, or of a co-reactant with Al or Zn, was found to raise the deposit steeply, to several layers. All four functionals put every checked deposition from a halide, a carbonyl or RuO4 too far uphill, by about half of its enthalpy's mean size, so a lack of growth, or etching, may be false even where they agree. This model missed our pass mark against published processes (70% of each outcome right, and temperatures within 50 K, better than guessing their median and 75% in order). So did an earlier version, whose cases guided its changes. It ran at its own doses, on flat faces, and is fitted to no case, but wasn't built blind to any. Growth counted, self-limited or not, at any temperature that the paper tried, unless one foreign solid stayed favoured. The figures are rev-vdW-DF2's. Its new cases are too few for a pass. Of 6 processes that grew the metal, it grew it in 3, but all of those are just old cases with one more dose. In 6 that grew an oxide or a nitride, it grew no metal, but nothing else either. For 7 precursors, its temperatures of decomposition were a mean 219 K from the published ones (42% of the absolute temperature; +162 K with its sign), or 120 K (23%; +40 K) if their carbon can become graphite, against 85 K for guessing their median. Many of the published ones are only upper bounds, and one is disputed. On the old cases, which are no test of the changes, it grew the metal in 19 of the 24 that did (RPBE in 4, and rev-vdW-DF2 in 2 if every adsorbate crowds every other), and wrongly in 3 of the 11 that didn't. It was off by 78 K (16%; +58 K) in 18 lowest reported temperatures of growth, against 47 K for guessing, and by 267 K (50%; +255 K) in 8 of decomposition, or 126 K (24%; +37 K) with graphite, against 86 K. Temperatures outside 50 to 650 °C count as those ends, and without graphite 9 of the 15 precursors didn't decompose below 650 °C. Most of the processes that grew the metal burn the ligands of Ru, Rh or Ir, and none confirms the model's growth from a chloride, or of a silicide or an aluminide. The model also missed our pass mark on published processes for Co, Cu, Ni, Pt, W and four nitrides, with no silicide or aluminide among them. They were listed beforehand, but the model was then changed after runs on closely related cycles, and a few weren't calculated. In rev-vdW-DF2 it grew the metal in 13 of 15 that did (7 if every adsorbate crowds every other, and 4 in RPBE), though two of those were only a Cu precursor's own decomposition. The count stayed at 13 until more of nitrogen's steps were added, which made it 14, but that came after these results had been seen, so the gain is no test. It grew the metal in just 2 of 12 more that had been set aside as poorer tests. It grew a conducting nitride in 2 of 10 that did, and only from 450 °C. Of 28 that gave an oxide, another nitride or nothing, it wrongly grew the conductor in 11 (4 with that crowding), and nothing in 14. With O₂ or O₃ as the only co-reactant, all 12 processes of Co, Cu, Ni and W really gave oxides, but it gave the metal in 7. It was off by a mean 122 K (23% of the absolute temperature; +89 K with its sign) in 11 lowest reported temperatures of growth, most of all on the nitrides, against 79 K for guessing their median. In 11 temperatures of decomposition, many only bounds and none on Cu or Ni, it was off by 264 K (51%; +264 K), or 135 K (26%; +84 K) with graphite, against 66 K. Those figures count as 650 °C the 2 that didn't grow below that, and the 7 that didn't decompose (1 with graphite)."], "members": [{"member": "Mo((CH3)3CN)2(N(CH3)2)2", "note": "No temperature can be given in rev-vdW-DF2, r²SCAN+rVV10, optB88-vdW and RPBE. With shared crowding, 498 K. The precursor's carbon has no sink in the model's main runs, so any that stays shuts the face, and limits the growth by assumption. A lack of deposition by the precursor alone, or a window's upper end, is therefore no sign that it's stable. In the other limit, if its carbon can also become graphite with no barrier, which may be too easy, the precursor alone first goes on depositing at 225 °C in rev-vdW-DF2. Only bare C atoms and chains become graphite, so any other fragments can jam the face, and delay that by over 100 K."}, {"member": "Mo(C6H6)2", "note": "No temperature can be given in rev-vdW-DF2, r²SCAN+rVV10, optB88-vdW and RPBE. The precursor's carbon has no sink in the model's main runs, so any that stays shuts the face, and limits the growth by assumption. A lack of deposition by the precursor alone, or a window's upper end, is therefore no sign that it's stable. In the other limit, if its carbon can also become graphite with no barrier, which may be too easy, the precursor alone first goes on depositing at 250 °C in rev-vdW-DF2. Only bare C atoms and chains become graphite, so any other fragments can jam the face, and delay that by over 100 K."}, {"member": "Mo(CH2CHCH2)Cp(CO)2", "note": "No temperature can be given in rev-vdW-DF2, r²SCAN+rVV10, optB88-vdW and RPBE. As the precursor lands, a ligand already lets go of much of its hold on the metal, so its binding includes that, and its first barriers aren't those of the whole molecule. Whether a search finds such a form is partly chance, and can make similar precursors' binding differ by over 2 eV. The precursor's carbon has no sink in the model's main runs, so any that stays shuts the face, and limits the growth by assumption. A lack of deposition by the precursor alone, or a window's upper end, is therefore no sign that it's stable. In the other limit, if its carbon can also become graphite with no barrier, which may be too easy, the precursor alone first goes on depositing at 150 °C in rev-vdW-DF2. Only bare C atoms and chains become graphite, so any other fragments can jam the face, and delay that by over 100 K."}, {"member": "Mo(CO)6", "note": "The precursor's carbon has no sink in the model's main runs, so any that stays shuts the face, and limits the growth by assumption. A lack of deposition by the precursor alone, or a window's upper end, is therefore no sign that it's stable. In the other limit, if its carbon can also become graphite with no barrier, which may be too easy, the precursor alone first goes on depositing at 100 °C in rev-vdW-DF2. Only bare C atoms and chains become graphite, so any other fragments can jam the face, and delay that by over 100 K. In r²SCAN+rVV10 the equations couldn't be integrated at some temperatures up to 400 °C, which count as giving no growth.", "rev-vdW-DF2": 373.0, "r²SCAN+rVV10": 373.0, "optB88-vdW": 373.0, "RPBE": 498.0}, {"member": "Mo(N(CH3)2)4", "note": "No temperature can be given in rev-vdW-DF2, r²SCAN+rVV10, optB88-vdW and RPBE. With shared crowding, 448 K. The precursor's carbon has no sink in the model's main runs, so any that stays shuts the face, and limits the growth by assumption. A lack of deposition by the precursor alone, or a window's upper end, is therefore no sign that it's stable. In the other limit, if its carbon can also become graphite with no barrier, which may be too easy, the precursor alone first goes on depositing at 225 °C in rev-vdW-DF2. Only bare C atoms and chains become graphite, so any other fragments can jam the face, and delay that by over 100 K."}, {"member": "Mo(PhEt)2", "note": "No temperature can be given in RPBE. Perhaps lower in rev-vdW-DF2 and r²SCAN+rVV10. As the precursor lands, a ligand already lets go of much of its hold on the metal, so its binding includes that, and its first barriers aren't those of the whole molecule. Whether a search finds such a form is partly chance, and can make similar precursors' binding differ by over 2 eV. The precursor's carbon has no sink in the model's main runs, so any that stays shuts the face, and limits the growth by assumption. A lack of deposition by the precursor alone, or a window's upper end, is therefore no sign that it's stable. In the other limit, if its carbon can also become graphite with no barrier, which may be too easy, the precursor alone first goes on depositing at 50 °C in rev-vdW-DF2. Only bare C atoms and chains become graphite, so any other fragments can jam the face, and delay that by over 100 K."}, {"member": "MoCl4", "note": "None up to 923 K in rev-vdW-DF2, r²SCAN+rVV10, optB88-vdW and RPBE."}, {"member": "MoCl5", "note": "None up to 923 K in rev-vdW-DF2, r²SCAN+rVV10, optB88-vdW and RPBE. Near or below the simulated amounts of Cl*, DFT's layers rebuild the face or react, so their saturation is unsure, and a real face may go on reacting."}, {"member": "MoCp(CO)2(NO)", "note": "No temperature can be given in rev-vdW-DF2, r²SCAN+rVV10, optB88-vdW and RPBE. As the precursor lands, a ligand already lets go of much of its hold on the metal, so its binding includes that, and its first barriers aren't those of the whole molecule. Whether a search finds such a form is partly chance, and can make similar precursors' binding differ by over 2 eV. The precursor's carbon has no sink in the model's main runs, so any that stays shuts the face, and limits the growth by assumption. A lack of deposition by the precursor alone, or a window's upper end, is therefore no sign that it's stable. In the other limit, if its carbon can also become graphite with no barrier, which may be too easy, the precursor alone first goes on depositing at 300 °C in rev-vdW-DF2. Only bare C atoms and chains become graphite, so any other fragments can jam the face, and delay that by over 100 K."}, {"member": "MoF6", "note": "None up to 923 K in rev-vdW-DF2, r²SCAN+rVV10, optB88-vdW and RPBE. Near or below the simulated amounts of F*, DFT's layers rebuild the face or react, so their saturation is unsure, and a real face may go on reacting."}, {"member": "MoH2Cp2", "note": "No temperature can be given in rev-vdW-DF2, r²SCAN+rVV10, optB88-vdW and RPBE. As the precursor lands, a ligand already lets go of much of its hold on the metal, so its binding includes that, and its first barriers aren't those of the whole molecule. Whether a search finds such a form is partly chance, and can make similar precursors' binding differ by over 2 eV. The precursor's carbon has no sink in the model's main runs, so any that stays shuts the face, and limits the growth by assumption. A lack of deposition by the precursor alone, or a window's upper end, is therefore no sign that it's stable. In the other limit, if its carbon can also become graphite with no barrier, which may be too easy, the precursor alone first goes on depositing at 125 °C in rev-vdW-DF2. Only bare C atoms and chains become graphite, so any other fragments can jam the face, and delay that by over 100 K."}, {"member": "MoO2(acac)2", "note": "No temperature can be given in rev-vdW-DF2, r²SCAN+rVV10, optB88-vdW and RPBE. As the precursor lands, a ligand already lets go of much of its hold on the metal, so its binding includes that, and its first barriers aren't those of the whole molecule. Whether a search finds such a form is partly chance, and can make similar precursors' binding differ by over 2 eV. The precursor's carbon has no sink in the model's main runs, so any that stays shuts the face, and limits the growth by assumption. A lack of deposition by the precursor alone, or a window's upper end, is therefore no sign that it's stable. In the other limit, if its carbon can also become graphite with no barrier, which may be too easy, the precursor alone first goes on depositing at 475 °C in rev-vdW-DF2. Only bare C atoms and chains become graphite, so any other fragments can jam the face, and delay that by over 100 K."}, {"member": "MoO2Br2", "note": "None up to 923 K in RPBE. MoO2Br leaves as fast as its vapour pressure in the model allows at 525 to 550 °C in r²SCAN+rVV10; 500 to 525 °C in optB88-vdW. That rate is an upper bound, and the pressure can be several powers of ten off, so any etching, onset or end of growth there is unsure. In rev-vdW-DF2 at 325 to 650 °C the cycles leave over 1.5 units of adsorbed oxide on each nm². Its crowding is from DFT's layers, which from 5 or 6 units a nm² are two storeys of linked oxide, so a real face may go on oxidising. Those curves are unsure among O*, and any oxyhalides keep their footprints. ", "rev-vdW-DF2": 748.0, "r²SCAN+rVV10": 898.0, "optB88-vdW": 773.0}, {"member": "MoO2Cl2", "note": "None up to 923 K in rev-vdW-DF2, r²SCAN+rVV10, optB88-vdW and RPBE. MoO2Cl leaves as fast as its vapour pressure in the model allows at 500 °C in r²SCAN+rVV10. That rate is an upper bound, and the pressure can be several powers of ten off, so any etching, onset or end of growth there is unsure. In rev-vdW-DF2 at 400 to 650 °C the cycles leave over 1.5 units of adsorbed oxide on each nm². Its crowding is from DFT's layers, which from 5 or 6 units a nm² are two storeys of linked oxide, so a real face may go on oxidising. Those curves are unsure among O*, and any oxyhalides keep their footprints. "}, {"member": "MoO2I2", "note": "None up to 923 K in RPBE. MoO2I or MoO3 leaves as fast as its vapour pressure in the model allows at 550 and 650 °C in rev-vdW-DF2; 550 to 650 °C in optB88-vdW. That rate is an upper bound, and the pressure can be several powers of ten off, so any etching, onset or end of growth there is unsure. In rev-vdW-DF2 MoO2I2's dose is over 10,000 times its vapour pressure at 50 to 75 °C, so it would probably just condense there. The model doesn't let it, so any growth there may be false. In rev-vdW-DF2 at 325 to 650 °C the cycles leave over 1.5 units of adsorbed oxide on each nm². Its crowding is from DFT's layers, which from 5 or 6 units a nm² are two storeys of linked oxide, so a real face may go on oxidising. Those curves are unsure among O*, and any oxyhalides keep their footprints. ", "rev-vdW-DF2": 523.0, "r²SCAN+rVV10": 573.0, "optB88-vdW": 498.0}, {"member": "MoOCl4", "note": "None up to 923 K in rev-vdW-DF2, r²SCAN+rVV10, optB88-vdW and RPBE. Near or below the simulated amounts of Cl*, DFT's layers rebuild the face or react, so their saturation is unsure, and a real face may go on reacting."}]}, {"quantity": "the lowest temperature at which one dose of the precursor by itself leaves a C atom a nm² in broken ligands, in K", "methods_and_checks": ["Our own mean-field simulations of thermal ALD on one face of the film, every 25 °C from 50 to 650 °C, with rate constants from plane-wave DFT: rev-vdW-DF2's structures and vibrations, and each functional's single points. Doses are 10 Pa of the precursor for 2 s and 100 Pa of each co-reactant for 10 s. optB88-vdW is close kin to rev-vdW-DF2, and RPBE has no dispersion, which can give a molecule a false barrier to landing. The model has only the film's own surface and buries free carbon only where a quantity says so, so it can miss the decomposition that ends a real window. It assumes that by-products never return, so that an uphill cycle can run, that a dose of Si or B limits itself, and that just one layer of a compound film can react in a cycle, and mixes freely. It also assumes that H and a co-reactant's own species don't crowd the precursor's, though in DFT's layers they do. Many windows rest on that, so a note gives rev-vdW-DF2's value with shared crowding where it differs. Each cycle has its own list of steps, whose choice can change a carbon-bearing precursor's growth hundreds of times, and decide whether there is any. A full layer can jam, since a step's products need their whole size in it, which can give a false lack of growth. Growth can be very sensitive to those sizes: making one residue 7% smaller cut one cycle's a hundredfold, and giving fragments that differ only in H their own sizes, in place of one, moved some onsets by over 200 K, in several functionals alike. Growth counts as the film's where it's near its composition, the precursor doesn't go on depositing with its residues, and no one foreign solid stays favoured, with over one atom a nm² of its foreign elements on the face, through all the doses (in unlimited growth, the precursor's) of the last cycle, or of most of the last ones where they swing. One usually is after some dose, so a real film may be impure. Growth doesn't count as self-limited where a longer dose of the precursor, or of a co-reactant with Al or Zn, was found to raise the deposit steeply, to several layers. All four functionals put every checked deposition from a halide, a carbonyl or RuO4 too far uphill, by about half of its enthalpy's mean size, so a lack of growth, or etching, may be false even where they agree. This model missed our pass mark against published processes (70% of each outcome right, and temperatures within 50 K, better than guessing their median and 75% in order). So did an earlier version, whose cases guided its changes. It ran at its own doses, on flat faces, and is fitted to no case, but wasn't built blind to any. Growth counted, self-limited or not, at any temperature that the paper tried, unless one foreign solid stayed favoured. The figures are rev-vdW-DF2's. Its new cases are too few for a pass. Of 6 processes that grew the metal, it grew it in 3, but all of those are just old cases with one more dose. In 6 that grew an oxide or a nitride, it grew no metal, but nothing else either. For 7 precursors, its temperatures of decomposition were a mean 219 K from the published ones (42% of the absolute temperature; +162 K with its sign), or 120 K (23%; +40 K) if their carbon can become graphite, against 85 K for guessing their median. Many of the published ones are only upper bounds, and one is disputed. On the old cases, which are no test of the changes, it grew the metal in 19 of the 24 that did (RPBE in 4, and rev-vdW-DF2 in 2 if every adsorbate crowds every other), and wrongly in 3 of the 11 that didn't. It was off by 78 K (16%; +58 K) in 18 lowest reported temperatures of growth, against 47 K for guessing, and by 267 K (50%; +255 K) in 8 of decomposition, or 126 K (24%; +37 K) with graphite, against 86 K. Temperatures outside 50 to 650 °C count as those ends, and without graphite 9 of the 15 precursors didn't decompose below 650 °C. Most of the processes that grew the metal burn the ligands of Ru, Rh or Ir, and none confirms the model's growth from a chloride, or of a silicide or an aluminide. The model also missed our pass mark on published processes for Co, Cu, Ni, Pt, W and four nitrides, with no silicide or aluminide among them. They were listed beforehand, but the model was then changed after runs on closely related cycles, and a few weren't calculated. In rev-vdW-DF2 it grew the metal in 13 of 15 that did (7 if every adsorbate crowds every other, and 4 in RPBE), though two of those were only a Cu precursor's own decomposition. The count stayed at 13 until more of nitrogen's steps were added, which made it 14, but that came after these results had been seen, so the gain is no test. It grew the metal in just 2 of 12 more that had been set aside as poorer tests. It grew a conducting nitride in 2 of 10 that did, and only from 450 °C. Of 28 that gave an oxide, another nitride or nothing, it wrongly grew the conductor in 11 (4 with that crowding), and nothing in 14. With O₂ or O₃ as the only co-reactant, all 12 processes of Co, Cu, Ni and W really gave oxides, but it gave the metal in 7. It was off by a mean 122 K (23% of the absolute temperature; +89 K with its sign) in 11 lowest reported temperatures of growth, most of all on the nitrides, against 79 K for guessing their median. In 11 temperatures of decomposition, many only bounds and none on Cu or Ni, it was off by 264 K (51%; +264 K), or 135 K (26%; +84 K) with graphite, against 66 K. Those figures count as 650 °C the 2 that didn't grow below that, and the 7 that didn't decompose (1 with graphite)."], "members": [{"member": "Mo((CH3)3CN)2(N(CH3)2)2", "note": "None up to 923 K in RPBE. Perhaps lower in rev-vdW-DF2, r²SCAN+rVV10 and optB88-vdW. The precursor's carbon has no sink in the model's main runs, so any that stays shuts the face, and limits the growth by assumption. A lack of deposition by the precursor alone, or a window's upper end, is therefore no sign that it's stable. In the other limit, if its carbon can also become graphite with no barrier, which may be too easy, the precursor alone first goes on depositing at 225 °C in rev-vdW-DF2. Only bare C atoms and chains become graphite, so any other fragments can jam the face, and delay that by over 100 K."}, {"member": "Mo(C6H6)2", "note": "None up to 923 K in RPBE. Perhaps lower in rev-vdW-DF2, r²SCAN+rVV10 and optB88-vdW. The precursor's carbon has no sink in the model's main runs, so any that stays shuts the face, and limits the growth by assumption. A lack of deposition by the precursor alone, or a window's upper end, is therefore no sign that it's stable. In the other limit, if its carbon can also become graphite with no barrier, which may be too easy, the precursor alone first goes on depositing at 250 °C in rev-vdW-DF2. Only bare C atoms and chains become graphite, so any other fragments can jam the face, and delay that by over 100 K."}, {"member": "Mo(CH2CHCH2)Cp(CO)2", "note": "Perhaps lower in rev-vdW-DF2, r²SCAN+rVV10, optB88-vdW and RPBE. As the precursor lands, a ligand already lets go of much of its hold on the metal, so its binding includes that, and its first barriers aren't those of the whole molecule. Whether a search finds such a form is partly chance, and can make similar precursors' binding differ by over 2 eV. The precursor's carbon has no sink in the model's main runs, so any that stays shuts the face, and limits the growth by assumption. A lack of deposition by the precursor alone, or a window's upper end, is therefore no sign that it's stable. In the other limit, if its carbon can also become graphite with no barrier, which may be too easy, the precursor alone first goes on depositing at 150 °C in rev-vdW-DF2. Only bare C atoms and chains become graphite, so any other fragments can jam the face, and delay that by over 100 K."}, {"member": "Mo(CO)6", "note": "The precursor's carbon has no sink in the model's main runs, so any that stays shuts the face, and limits the growth by assumption. A lack of deposition by the precursor alone, or a window's upper end, is therefore no sign that it's stable. In the other limit, if its carbon can also become graphite with no barrier, which may be too easy, the precursor alone first goes on depositing at 100 °C in rev-vdW-DF2. Only bare C atoms and chains become graphite, so any other fragments can jam the face, and delay that by over 100 K. In r²SCAN+rVV10 the equations couldn't be integrated at some temperatures up to 400 °C, which count as giving no growth.", "rev-vdW-DF2": 373.0, "r²SCAN+rVV10": 373.0, "optB88-vdW": 373.0}, {"member": "Mo(N(CH3)2)4", "note": "Perhaps lower in rev-vdW-DF2, r²SCAN+rVV10, optB88-vdW and RPBE. The precursor's carbon has no sink in the model's main runs, so any that stays shuts the face, and limits the growth by assumption. A lack of deposition by the precursor alone, or a window's upper end, is therefore no sign that it's stable. In the other limit, if its carbon can also become graphite with no barrier, which may be too easy, the precursor alone first goes on depositing at 225 °C in rev-vdW-DF2. Only bare C atoms and chains become graphite, so any other fragments can jam the face, and delay that by over 100 K."}, {"member": "Mo(PhEt)2", "note": "None up to 923 K in RPBE. Perhaps lower in rev-vdW-DF2, r²SCAN+rVV10 and optB88-vdW. As the precursor lands, a ligand already lets go of much of its hold on the metal, so its binding includes that, and its first barriers aren't those of the whole molecule. Whether a search finds such a form is partly chance, and can make similar precursors' binding differ by over 2 eV. The precursor's carbon has no sink in the model's main runs, so any that stays shuts the face, and limits the growth by assumption. A lack of deposition by the precursor alone, or a window's upper end, is therefore no sign that it's stable. In the other limit, if its carbon can also become graphite with no barrier, which may be too easy, the precursor alone first goes on depositing at 50 °C in rev-vdW-DF2. Only bare C atoms and chains become graphite, so any other fragments can jam the face, and delay that by over 100 K."}, {"member": "MoCp(CO)2(NO)", "note": "As the precursor lands, a ligand already lets go of much of its hold on the metal, so its binding includes that, and its first barriers aren't those of the whole molecule. Whether a search finds such a form is partly chance, and can make similar precursors' binding differ by over 2 eV. The precursor's carbon has no sink in the model's main runs, so any that stays shuts the face, and limits the growth by assumption. A lack of deposition by the precursor alone, or a window's upper end, is therefore no sign that it's stable. In the other limit, if its carbon can also become graphite with no barrier, which may be too easy, the precursor alone first goes on depositing at 300 °C in rev-vdW-DF2. Only bare C atoms and chains become graphite, so any other fragments can jam the face, and delay that by over 100 K.", "rev-vdW-DF2": 373.0, "RPBE": 423.0}, {"member": "MoH2Cp2", "note": "Perhaps lower in rev-vdW-DF2, r²SCAN+rVV10, optB88-vdW and RPBE. With shared crowding, 373 K. As the precursor lands, a ligand already lets go of much of its hold on the metal, so its binding includes that, and its first barriers aren't those of the whole molecule. Whether a search finds such a form is partly chance, and can make similar precursors' binding differ by over 2 eV. The precursor's carbon has no sink in the model's main runs, so any that stays shuts the face, and limits the growth by assumption. A lack of deposition by the precursor alone, or a window's upper end, is therefore no sign that it's stable. In the other limit, if its carbon can also become graphite with no barrier, which may be too easy, the precursor alone first goes on depositing at 125 °C in rev-vdW-DF2. Only bare C atoms and chains become graphite, so any other fragments can jam the face, and delay that by over 100 K."}, {"member": "MoO2(acac)2", "note": "Perhaps lower in rev-vdW-DF2, r²SCAN+rVV10, optB88-vdW and RPBE. As the precursor lands, a ligand already lets go of much of its hold on the metal, so its binding includes that, and its first barriers aren't those of the whole molecule. Whether a search finds such a form is partly chance, and can make similar precursors' binding differ by over 2 eV. The precursor's carbon has no sink in the model's main runs, so any that stays shuts the face, and limits the growth by assumption. A lack of deposition by the precursor alone, or a window's upper end, is therefore no sign that it's stable. In the other limit, if its carbon can also become graphite with no barrier, which may be too easy, the precursor alone first goes on depositing at 475 °C in rev-vdW-DF2. Only bare C atoms and chains become graphite, so any other fragments can jam the face, and delay that by over 100 K."}]}, {"quantity": "the lowest temperature at which the precursor by itself goes on depositing if its carbon can also become graphite with no barrier, in K", "methods_and_checks": ["Our own mean-field simulations of thermal ALD on one face of the film, every 25 °C from 50 to 650 °C, with rate constants from plane-wave DFT: rev-vdW-DF2's structures and vibrations, and each functional's single points. Doses are 10 Pa of the precursor for 2 s and 100 Pa of each co-reactant for 10 s. optB88-vdW is close kin to rev-vdW-DF2, and RPBE has no dispersion, which can give a molecule a false barrier to landing. The model has only the film's own surface and buries free carbon only where a quantity says so, so it can miss the decomposition that ends a real window. It assumes that by-products never return, so that an uphill cycle can run, that a dose of Si or B limits itself, and that just one layer of a compound film can react in a cycle, and mixes freely. It also assumes that H and a co-reactant's own species don't crowd the precursor's, though in DFT's layers they do. Many windows rest on that, so a note gives rev-vdW-DF2's value with shared crowding where it differs. Each cycle has its own list of steps, whose choice can change a carbon-bearing precursor's growth hundreds of times, and decide whether there is any. A full layer can jam, since a step's products need their whole size in it, which can give a false lack of growth. Growth can be very sensitive to those sizes: making one residue 7% smaller cut one cycle's a hundredfold, and giving fragments that differ only in H their own sizes, in place of one, moved some onsets by over 200 K, in several functionals alike. Growth counts as the film's where it's near its composition, the precursor doesn't go on depositing with its residues, and no one foreign solid stays favoured, with over one atom a nm² of its foreign elements on the face, through all the doses (in unlimited growth, the precursor's) of the last cycle, or of most of the last ones where they swing. One usually is after some dose, so a real film may be impure. Growth doesn't count as self-limited where a longer dose of the precursor, or of a co-reactant with Al or Zn, was found to raise the deposit steeply, to several layers. All four functionals put every checked deposition from a halide, a carbonyl or RuO4 too far uphill, by about half of its enthalpy's mean size, so a lack of growth, or etching, may be false even where they agree. This model missed our pass mark against published processes (70% of each outcome right, and temperatures within 50 K, better than guessing their median and 75% in order). So did an earlier version, whose cases guided its changes. It ran at its own doses, on flat faces, and is fitted to no case, but wasn't built blind to any. Growth counted, self-limited or not, at any temperature that the paper tried, unless one foreign solid stayed favoured. The figures are rev-vdW-DF2's. Its new cases are too few for a pass. Of 6 processes that grew the metal, it grew it in 3, but all of those are just old cases with one more dose. In 6 that grew an oxide or a nitride, it grew no metal, but nothing else either. For 7 precursors, its temperatures of decomposition were a mean 219 K from the published ones (42% of the absolute temperature; +162 K with its sign), or 120 K (23%; +40 K) if their carbon can become graphite, against 85 K for guessing their median. Many of the published ones are only upper bounds, and one is disputed. On the old cases, which are no test of the changes, it grew the metal in 19 of the 24 that did (RPBE in 4, and rev-vdW-DF2 in 2 if every adsorbate crowds every other), and wrongly in 3 of the 11 that didn't. It was off by 78 K (16%; +58 K) in 18 lowest reported temperatures of growth, against 47 K for guessing, and by 267 K (50%; +255 K) in 8 of decomposition, or 126 K (24%; +37 K) with graphite, against 86 K. Temperatures outside 50 to 650 °C count as those ends, and without graphite 9 of the 15 precursors didn't decompose below 650 °C. Most of the processes that grew the metal burn the ligands of Ru, Rh or Ir, and none confirms the model's growth from a chloride, or of a silicide or an aluminide. The model also missed our pass mark on published processes for Co, Cu, Ni, Pt, W and four nitrides, with no silicide or aluminide among them. They were listed beforehand, but the model was then changed after runs on closely related cycles, and a few weren't calculated. In rev-vdW-DF2 it grew the metal in 13 of 15 that did (7 if every adsorbate crowds every other, and 4 in RPBE), though two of those were only a Cu precursor's own decomposition. The count stayed at 13 until more of nitrogen's steps were added, which made it 14, but that came after these results had been seen, so the gain is no test. It grew the metal in just 2 of 12 more that had been set aside as poorer tests. It grew a conducting nitride in 2 of 10 that did, and only from 450 °C. Of 28 that gave an oxide, another nitride or nothing, it wrongly grew the conductor in 11 (4 with that crowding), and nothing in 14. With O₂ or O₃ as the only co-reactant, all 12 processes of Co, Cu, Ni and W really gave oxides, but it gave the metal in 7. It was off by a mean 122 K (23% of the absolute temperature; +89 K with its sign) in 11 lowest reported temperatures of growth, most of all on the nitrides, against 79 K for guessing their median. In 11 temperatures of decomposition, many only bounds and none on Cu or Ni, it was off by 264 K (51%; +264 K), or 135 K (26%; +84 K) with graphite, against 66 K. Those figures count as 650 °C the 2 that didn't grow below that, and the 7 that didn't decompose (1 with graphite)."], "members": [{"member": "Mo((CH3)3CN)2(N(CH3)2)2", "note": "No temperature can be given in RPBE. The precursor's carbon has no sink in the model's main runs, so any that stays shuts the face, and limits the growth by assumption. A lack of deposition by the precursor alone, or a window's upper end, is therefore no sign that it's stable. In the other limit, if its carbon can also become graphite with no barrier, which may be too easy, the precursor alone first goes on depositing at 225 °C in rev-vdW-DF2. Only bare C atoms and chains become graphite, so any other fragments can jam the face, and delay that by over 100 K.", "rev-vdW-DF2": 498.0, "r²SCAN+rVV10": 523.0, "optB88-vdW": 523.0}, {"member": "Mo(C6H6)2", "note": "No temperature can be given in RPBE. The precursor's carbon has no sink in the model's main runs, so any that stays shuts the face, and limits the growth by assumption. A lack of deposition by the precursor alone, or a window's upper end, is therefore no sign that it's stable. In the other limit, if its carbon can also become graphite with no barrier, which may be too easy, the precursor alone first goes on depositing at 250 °C in rev-vdW-DF2. Only bare C atoms and chains become graphite, so any other fragments can jam the face, and delay that by over 100 K.", "rev-vdW-DF2": 523.0, "r²SCAN+rVV10": 573.0, "optB88-vdW": 498.0}, {"member": "Mo(CH2CHCH2)Cp(CO)2", "note": "No temperature can be given in RPBE. With shared crowding, 448 K. As the precursor lands, a ligand already lets go of much of its hold on the metal, so its binding includes that, and its first barriers aren't those of the whole molecule. Whether a search finds such a form is partly chance, and can make similar precursors' binding differ by over 2 eV. The precursor's carbon has no sink in the model's main runs, so any that stays shuts the face, and limits the growth by assumption. A lack of deposition by the precursor alone, or a window's upper end, is therefore no sign that it's stable. In the other limit, if its carbon can also become graphite with no barrier, which may be too easy, the precursor alone first goes on depositing at 150 °C in rev-vdW-DF2. Only bare C atoms and chains become graphite, so any other fragments can jam the face, and delay that by over 100 K.", "rev-vdW-DF2": 423.0, "r²SCAN+rVV10": 423.0, "optB88-vdW": 423.0}, {"member": "Mo(CO)6", "note": "The precursor's carbon has no sink in the model's main runs, so any that stays shuts the face, and limits the growth by assumption. A lack of deposition by the precursor alone, or a window's upper end, is therefore no sign that it's stable. In the other limit, if its carbon can also become graphite with no barrier, which may be too easy, the precursor alone first goes on depositing at 100 °C in rev-vdW-DF2. Only bare C atoms and chains become graphite, so any other fragments can jam the face, and delay that by over 100 K. In r²SCAN+rVV10 the equations couldn't be integrated at some temperatures up to 400 °C, which count as giving no growth.", "rev-vdW-DF2": 373.0, "r²SCAN+rVV10": 373.0, "optB88-vdW": 373.0, "RPBE": 498.0}, {"member": "Mo(N(CH3)2)4", "note": "No temperature can be given in RPBE. Perhaps lower in optB88-vdW. The precursor's carbon has no sink in the model's main runs, so any that stays shuts the face, and limits the growth by assumption. A lack of deposition by the precursor alone, or a window's upper end, is therefore no sign that it's stable. In the other limit, if its carbon can also become graphite with no barrier, which may be too easy, the precursor alone first goes on depositing at 225 °C in rev-vdW-DF2. Only bare C atoms and chains become graphite, so any other fragments can jam the face, and delay that by over 100 K.", "rev-vdW-DF2": 498.0, "r²SCAN+rVV10": 523.0}, {"member": "Mo(PhEt)2", "note": "No temperature can be given in RPBE. Perhaps lower in rev-vdW-DF2 and r²SCAN+rVV10. As the precursor lands, a ligand already lets go of much of its hold on the metal, so its binding includes that, and its first barriers aren't those of the whole molecule. Whether a search finds such a form is partly chance, and can make similar precursors' binding differ by over 2 eV. The precursor's carbon has no sink in the model's main runs, so any that stays shuts the face, and limits the growth by assumption. A lack of deposition by the precursor alone, or a window's upper end, is therefore no sign that it's stable. In the other limit, if its carbon can also become graphite with no barrier, which may be too easy, the precursor alone first goes on depositing at 50 °C in rev-vdW-DF2. Only bare C atoms and chains become graphite, so any other fragments can jam the face, and delay that by over 100 K."}, {"member": "MoCp(CO)2(NO)", "note": "With shared crowding, 598 K. As the precursor lands, a ligand already lets go of much of its hold on the metal, so its binding includes that, and its first barriers aren't those of the whole molecule. Whether a search finds such a form is partly chance, and can make similar precursors' binding differ by over 2 eV. The precursor's carbon has no sink in the model's main runs, so any that stays shuts the face, and limits the growth by assumption. A lack of deposition by the precursor alone, or a window's upper end, is therefore no sign that it's stable. In the other limit, if its carbon can also become graphite with no barrier, which may be too easy, the precursor alone first goes on depositing at 300 °C in rev-vdW-DF2. Only bare C atoms and chains become graphite, so any other fragments can jam the face, and delay that by over 100 K.", "rev-vdW-DF2": 573.0, "r²SCAN+rVV10": 598.0, "optB88-vdW": 498.0, "RPBE": 673.0}, {"member": "MoH2Cp2", "note": "As the precursor lands, a ligand already lets go of much of its hold on the metal, so its binding includes that, and its first barriers aren't those of the whole molecule. Whether a search finds such a form is partly chance, and can make similar precursors' binding differ by over 2 eV. The precursor's carbon has no sink in the model's main runs, so any that stays shuts the face, and limits the growth by assumption. A lack of deposition by the precursor alone, or a window's upper end, is therefore no sign that it's stable. In the other limit, if its carbon can also become graphite with no barrier, which may be too easy, the precursor alone first goes on depositing at 125 °C in rev-vdW-DF2. Only bare C atoms and chains become graphite, so any other fragments can jam the face, and delay that by over 100 K.", "r²SCAN+rVV10": 423.0, "optB88-vdW": 423.0, "RPBE": 448.0}, {"member": "MoO2(acac)2", "note": "As the precursor lands, a ligand already lets go of much of its hold on the metal, so its binding includes that, and its first barriers aren't those of the whole molecule. Whether a search finds such a form is partly chance, and can make similar precursors' binding differ by over 2 eV. The precursor's carbon has no sink in the model's main runs, so any that stays shuts the face, and limits the growth by assumption. A lack of deposition by the precursor alone, or a window's upper end, is therefore no sign that it's stable. In the other limit, if its carbon can also become graphite with no barrier, which may be too easy, the precursor alone first goes on depositing at 475 °C in rev-vdW-DF2. Only bare C atoms and chains become graphite, so any other fragments can jam the face, and delay that by over 100 K.", "rev-vdW-DF2": 748.0, "r²SCAN+rVV10": 773.0, "optB88-vdW": 548.0, "RPBE": 623.0}]}, {"quantity": "the width of the film's window of self-limited growth up to 400 °C, in K (25 for each temperature in it)", "methods_and_checks": ["Our own mean-field simulations of thermal ALD on one face of the film, every 25 °C from 50 to 650 °C, with rate constants from plane-wave DFT: rev-vdW-DF2's structures and vibrations, and each functional's single points. Doses are 10 Pa of the precursor for 2 s and 100 Pa of each co-reactant for 10 s. optB88-vdW is close kin to rev-vdW-DF2, and RPBE has no dispersion, which can give a molecule a false barrier to landing. The model has only the film's own surface and buries free carbon only where a quantity says so, so it can miss the decomposition that ends a real window. It assumes that by-products never return, so that an uphill cycle can run, that a dose of Si or B limits itself, and that just one layer of a compound film can react in a cycle, and mixes freely. It also assumes that H and a co-reactant's own species don't crowd the precursor's, though in DFT's layers they do. Many windows rest on that, so a note gives rev-vdW-DF2's value with shared crowding where it differs. Each cycle has its own list of steps, whose choice can change a carbon-bearing precursor's growth hundreds of times, and decide whether there is any. A full layer can jam, since a step's products need their whole size in it, which can give a false lack of growth. Growth can be very sensitive to those sizes: making one residue 7% smaller cut one cycle's a hundredfold, and giving fragments that differ only in H their own sizes, in place of one, moved some onsets by over 200 K, in several functionals alike. Growth counts as the film's where it's near its composition, the precursor doesn't go on depositing with its residues, and no one foreign solid stays favoured, with over one atom a nm² of its foreign elements on the face, through all the doses (in unlimited growth, the precursor's) of the last cycle, or of most of the last ones where they swing. One usually is after some dose, so a real film may be impure. Growth doesn't count as self-limited where a longer dose of the precursor, or of a co-reactant with Al or Zn, was found to raise the deposit steeply, to several layers. All four functionals put every checked deposition from a halide, a carbonyl or RuO4 too far uphill, by about half of its enthalpy's mean size, so a lack of growth, or etching, may be false even where they agree. This model missed our pass mark against published processes (70% of each outcome right, and temperatures within 50 K, better than guessing their median and 75% in order). So did an earlier version, whose cases guided its changes. It ran at its own doses, on flat faces, and is fitted to no case, but wasn't built blind to any. Growth counted, self-limited or not, at any temperature that the paper tried, unless one foreign solid stayed favoured. The figures are rev-vdW-DF2's. Its new cases are too few for a pass. Of 6 processes that grew the metal, it grew it in 3, but all of those are just old cases with one more dose. In 6 that grew an oxide or a nitride, it grew no metal, but nothing else either. For 7 precursors, its temperatures of decomposition were a mean 219 K from the published ones (42% of the absolute temperature; +162 K with its sign), or 120 K (23%; +40 K) if their carbon can become graphite, against 85 K for guessing their median. Many of the published ones are only upper bounds, and one is disputed. On the old cases, which are no test of the changes, it grew the metal in 19 of the 24 that did (RPBE in 4, and rev-vdW-DF2 in 2 if every adsorbate crowds every other), and wrongly in 3 of the 11 that didn't. It was off by 78 K (16%; +58 K) in 18 lowest reported temperatures of growth, against 47 K for guessing, and by 267 K (50%; +255 K) in 8 of decomposition, or 126 K (24%; +37 K) with graphite, against 86 K. Temperatures outside 50 to 650 °C count as those ends, and without graphite 9 of the 15 precursors didn't decompose below 650 °C. Most of the processes that grew the metal burn the ligands of Ru, Rh or Ir, and none confirms the model's growth from a chloride, or of a silicide or an aluminide. The model also missed our pass mark on published processes for Co, Cu, Ni, Pt, W and four nitrides, with no silicide or aluminide among them. They were listed beforehand, but the model was then changed after runs on closely related cycles, and a few weren't calculated. In rev-vdW-DF2 it grew the metal in 13 of 15 that did (7 if every adsorbate crowds every other, and 4 in RPBE), though two of those were only a Cu precursor's own decomposition. The count stayed at 13 until more of nitrogen's steps were added, which made it 14, but that came after these results had been seen, so the gain is no test. It grew the metal in just 2 of 12 more that had been set aside as poorer tests. It grew a conducting nitride in 2 of 10 that did, and only from 450 °C. Of 28 that gave an oxide, another nitride or nothing, it wrongly grew the conductor in 11 (4 with that crowding), and nothing in 14. With O₂ or O₃ as the only co-reactant, all 12 processes of Co, Cu, Ni and W really gave oxides, but it gave the metal in 7. It was off by a mean 122 K (23% of the absolute temperature; +89 K with its sign) in 11 lowest reported temperatures of growth, most of all on the nitrides, against 79 K for guessing their median. In 11 temperatures of decomposition, many only bounds and none on Cu or Ni, it was off by 264 K (51%; +264 K), or 135 K (26%; +84 K) with graphite, against 66 K. Those figures count as 650 °C the 2 that didn't grow below that, and the 7 that didn't decompose (1 with graphite)."], "members": [{"member": "Mo((CH3)3CN)2(N(CH3)2)2", "note": "The precursor's carbon has no sink in the model's main runs, so any that stays shuts the face, and limits the growth by assumption. A lack of deposition by the precursor alone, or a window's upper end, is therefore no sign that it's stable. In the other limit, if its carbon can also become graphite with no barrier, which may be too easy, the precursor alone first goes on depositing at 225 °C in rev-vdW-DF2. Only bare C atoms and chains become graphite, so any other fragments can jam the face, and delay that by over 100 K.", "rev-vdW-DF2": 0.0, "r²SCAN+rVV10": 0.0, "optB88-vdW": 0.0, "RPBE": 0.0}, {"member": "Mo(C6H6)2", "note": "The precursor's carbon has no sink in the model's main runs, so any that stays shuts the face, and limits the growth by assumption. A lack of deposition by the precursor alone, or a window's upper end, is therefore no sign that it's stable. In the other limit, if its carbon can also become graphite with no barrier, which may be too easy, the precursor alone first goes on depositing at 250 °C in rev-vdW-DF2. Only bare C atoms and chains become graphite, so any other fragments can jam the face, and delay that by over 100 K.", "rev-vdW-DF2": 0.0, "r²SCAN+rVV10": 0.0, "optB88-vdW": 0.0, "RPBE": 0.0}, {"member": "Mo(CH2CHCH2)Cp(CO)2", "note": "As the precursor lands, a ligand already lets go of much of its hold on the metal, so its binding includes that, and its first barriers aren't those of the whole molecule. Whether a search finds such a form is partly chance, and can make similar precursors' binding differ by over 2 eV. The precursor's carbon has no sink in the model's main runs, so any that stays shuts the face, and limits the growth by assumption. A lack of deposition by the precursor alone, or a window's upper end, is therefore no sign that it's stable. In the other limit, if its carbon can also become graphite with no barrier, which may be too easy, the precursor alone first goes on depositing at 150 °C in rev-vdW-DF2. Only bare C atoms and chains become graphite, so any other fragments can jam the face, and delay that by over 100 K.", "rev-vdW-DF2": 0.0, "r²SCAN+rVV10": 0.0, "optB88-vdW": 0.0, "RPBE": 0.0}, {"member": "Mo(CO)6", "note": "The precursor's carbon has no sink in the model's main runs, so any that stays shuts the face, and limits the growth by assumption. A lack of deposition by the precursor alone, or a window's upper end, is therefore no sign that it's stable. In the other limit, if its carbon can also become graphite with no barrier, which may be too easy, the precursor alone first goes on depositing at 100 °C in rev-vdW-DF2. Only bare C atoms and chains become graphite, so any other fragments can jam the face, and delay that by over 100 K. In r²SCAN+rVV10 the equations couldn't be integrated at some temperatures up to 400 °C, which count as giving no growth.", "rev-vdW-DF2": 0.0, "r²SCAN+rVV10": 0.0, "optB88-vdW": 0.0, "RPBE": 0.0}, {"member": "Mo(N(CH3)2)4", "note": "The precursor's carbon has no sink in the model's main runs, so any that stays shuts the face, and limits the growth by assumption. A lack of deposition by the precursor alone, or a window's upper end, is therefore no sign that it's stable. In the other limit, if its carbon can also become graphite with no barrier, which may be too easy, the precursor alone first goes on depositing at 225 °C in rev-vdW-DF2. Only bare C atoms and chains become graphite, so any other fragments can jam the face, and delay that by over 100 K.", "rev-vdW-DF2": 0.0, "r²SCAN+rVV10": 0.0, "optB88-vdW": 0.0, "RPBE": 0.0}, {"member": "Mo(PhEt)2", "note": "As the precursor lands, a ligand already lets go of much of its hold on the metal, so its binding includes that, and its first barriers aren't those of the whole molecule. Whether a search finds such a form is partly chance, and can make similar precursors' binding differ by over 2 eV. The precursor's carbon has no sink in the model's main runs, so any that stays shuts the face, and limits the growth by assumption. A lack of deposition by the precursor alone, or a window's upper end, is therefore no sign that it's stable. In the other limit, if its carbon can also become graphite with no barrier, which may be too easy, the precursor alone first goes on depositing at 50 °C in rev-vdW-DF2. Only bare C atoms and chains become graphite, so any other fragments can jam the face, and delay that by over 100 K.", "rev-vdW-DF2": 0.0, "r²SCAN+rVV10": 0.0, "optB88-vdW": 0.0, "RPBE": 0.0}, {"member": "MoCl4", "note": "Up to 400 °C the film is etched as MoCl3 in only some functionals (325 to 400 °C in RPBE), so that may be their error. At 325 °C that gas's vapour pressure is about 1e-6 Pa in rev-vdW-DF2, 1e-6 Pa in r²SCAN+rVV10, 1e-7 Pa in optB88-vdW and 1e7 Pa in RPBE.", "rev-vdW-DF2": 0.0, "r²SCAN+rVV10": 0.0, "optB88-vdW": 0.0, "RPBE": 0.0}, {"member": "MoCl5", "note": "Near or below the simulated amounts of Cl*, DFT's layers rebuild the face or react, so their saturation is unsure, and a real face may go on reacting.", "rev-vdW-DF2": 0.0, "r²SCAN+rVV10": 0.0, "optB88-vdW": 0.0, "RPBE": 0.0}, {"member": "MoCp(CO)2(NO)", "note": "As the precursor lands, a ligand already lets go of much of its hold on the metal, so its binding includes that, and its first barriers aren't those of the whole molecule. Whether a search finds such a form is partly chance, and can make similar precursors' binding differ by over 2 eV. The precursor's carbon has no sink in the model's main runs, so any that stays shuts the face, and limits the growth by assumption. A lack of deposition by the precursor alone, or a window's upper end, is therefore no sign that it's stable. In the other limit, if its carbon can also become graphite with no barrier, which may be too easy, the precursor alone first goes on depositing at 300 °C in rev-vdW-DF2. Only bare C atoms and chains become graphite, so any other fragments can jam the face, and delay that by over 100 K.", "rev-vdW-DF2": 0.0, "r²SCAN+rVV10": 0.0, "optB88-vdW": 0.0, "RPBE": 0.0}, {"member": "MoF6", "note": "At 250 °C in r²SCAN+rVV10; 250 °C in optB88-vdW the cycles don't settle, but swing, and their mean is given. Such swings need the model's uniform layer, and may not be real. Near or below the simulated amounts of F*, DFT's layers rebuild the face or react, so their saturation is unsure, and a real face may go on reacting.", "rev-vdW-DF2": 0.0, "r²SCAN+rVV10": 0.0, "optB88-vdW": 0.0, "RPBE": 0.0}, {"member": "MoH2Cp2", "note": "As the precursor lands, a ligand already lets go of much of its hold on the metal, so its binding includes that, and its first barriers aren't those of the whole molecule. Whether a search finds such a form is partly chance, and can make similar precursors' binding differ by over 2 eV. The precursor's carbon has no sink in the model's main runs, so any that stays shuts the face, and limits the growth by assumption. A lack of deposition by the precursor alone, or a window's upper end, is therefore no sign that it's stable. In the other limit, if its carbon can also become graphite with no barrier, which may be too easy, the precursor alone first goes on depositing at 125 °C in rev-vdW-DF2. Only bare C atoms and chains become graphite, so any other fragments can jam the face, and delay that by over 100 K.", "rev-vdW-DF2": 0.0, "r²SCAN+rVV10": 0.0, "optB88-vdW": 0.0, "RPBE": 0.0}, {"member": "MoO2(acac)2", "note": "As the precursor lands, a ligand already lets go of much of its hold on the metal, so its binding includes that, and its first barriers aren't those of the whole molecule. Whether a search finds such a form is partly chance, and can make similar precursors' binding differ by over 2 eV. The precursor's carbon has no sink in the model's main runs, so any that stays shuts the face, and limits the growth by assumption. A lack of deposition by the precursor alone, or a window's upper end, is therefore no sign that it's stable. In the other limit, if its carbon can also become graphite with no barrier, which may be too easy, the precursor alone first goes on depositing at 475 °C in rev-vdW-DF2. Only bare C atoms and chains become graphite, so any other fragments can jam the face, and delay that by over 100 K.", "rev-vdW-DF2": 0.0, "r²SCAN+rVV10": 0.0, "optB88-vdW": 0.0, "RPBE": 0.0}, {"member": "MoO2Br2", "note": "With shared crowding, 150 K. At 325 °C rev-vdW-DF2 favours solid MoO2 after MoO2Br2, by 0.29 eV an atom; and MoC after CH3OH, by 0.21 eV an atom. The model keeps such atoms on top, for another dose to remove, so a real film may be less pure, or that solid. MoO2Br leaves as fast as its vapour pressure in the model allows at 525 to 550 °C in r²SCAN+rVV10; 500 to 525 °C in optB88-vdW. That rate is an upper bound, and the pressure can be several powers of ten off, so any etching, onset or end of growth there is unsure. In rev-vdW-DF2 at 325 to 650 °C the cycles leave over 1.5 units of adsorbed oxide on each nm². Its crowding is from DFT's layers, which from 5 or 6 units a nm² are two storeys of linked oxide, so a real face may go on oxidising. Those curves are unsure among O*, and any oxyhalides keep their footprints. ", "rev-vdW-DF2": 125.0, "optB88-vdW": 100.0, "RPBE": 0.0}, {"member": "MoO2Cl2", "note": "With shared crowding, 125 K. At 350 °C rev-vdW-DF2 favours solid MoO2 after MoO2Cl2, by 0.24 eV an atom. The model keeps such atoms on top, for another dose to remove, so a real film may be less pure, or that solid. MoO2Cl leaves as fast as its vapour pressure in the model allows at 500 °C in r²SCAN+rVV10. That rate is an upper bound, and the pressure can be several powers of ten off, so any etching, onset or end of growth there is unsure. At 225 °C in optB88-vdW the cycles don't settle, but swing, and their mean is given. Such swings need the model's uniform layer, and may not be real. In rev-vdW-DF2 at 400 to 650 °C the cycles leave over 1.5 units of adsorbed oxide on each nm². Its crowding is from DFT's layers, which from 5 or 6 units a nm² are two storeys of linked oxide, so a real face may go on oxidising. Those curves are unsure among O*, and any oxyhalides keep their footprints. ", "rev-vdW-DF2": 150.0, "r²SCAN+rVV10": 125.0, "optB88-vdW": 150.0, "RPBE": 0.0}, {"member": "MoO2I2", "note": "MoO2I or MoO3 leaves as fast as its vapour pressure in the model allows at 550 and 625 to 650 °C in rev-vdW-DF2; 550 to 650 °C in optB88-vdW. That rate is an upper bound, and the pressure can be several powers of ten off, so any etching, onset or end of growth there is unsure. In rev-vdW-DF2 MoO2I2's dose is over 10,000 times its vapour pressure at 50 to 75 °C, so it would probably just condense there. The model doesn't let it, so any growth there may be false. In rev-vdW-DF2 at 325 to 650 °C the cycles leave over 1.5 units of adsorbed oxide on each nm². Its crowding is from DFT's layers, which from 5 or 6 units a nm² are two storeys of linked oxide, so a real face may go on oxidising. Those curves are unsure among O*, and any oxyhalides keep their footprints. ", "rev-vdW-DF2": 0.0, "r²SCAN+rVV10": 0.0, "optB88-vdW": 0.0, "RPBE": 0.0}, {"member": "MoOCl4", "note": "Near or below the simulated amounts of Cl*, DFT's layers rebuild the face or react, so their saturation is unsure, and a real face may go on reacting.", "rev-vdW-DF2": 0.0, "r²SCAN+rVV10": 0.0, "optB88-vdW": 0.0, "RPBE": 0.0}]}]}